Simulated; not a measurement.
{"film": "amorphous Ga–Zn oxide (Ga:Zn = 1:5)", "defect": "two H in an oxygen vacancy", "series": "Pairs of H in oxygen vacancies in amorphous Ga–Zn oxide (Ga:Zn = 1:5), from site to site", "method": "Plane-wave PAW DFT in our DFT code, at the one k-point (¼, ¼, ¼) and at the film's own fixed lattice. r²SCAN found the structures, with the middle of a smooth cutoff at 330 eV in the searches and then at 540 eV. HSE06, DD-PBE0 and HISS are single points at those structures, at 510 eV. DD-PBE0 has 1/ε∞ = 0.288 of exact exchange, by the film's calculated ε∞, and HISS is a double range-separated hybrid. An even number of electrons was relaxed without spin, and then tested for a lower magnetic state in r²SCAN, but in the hybrids only at saddles with a narrow gap. \"HSE06, relaxed\" is no single point, but has each structure converged again in HSE06. At each charge DFT relaxed starting structures about the site, and for a full shell that stayed there a learned potential proposed more. The lowest form at the site was taken, which needn't be the lowest in the cell. Where hops were searched, it then settled, step by step, into any lower minimum that it reaches with its electrons kept, either over less than 0.2 eV or, if that minimum is no hop away, by a way no higher than its lowest hop. Values are for the settled form unless they say otherwise. At charge 0 only forms with both H on metals were searched, and others may lie lower. At +2, which was searched less widely, the pair is H₂, or one H on metal with a hydroxyl near it. A hop moves an O or H by over 1.5 Å to another site, or changes what an H is bonded to. It keeps any trapped electrons at every minimum and saddle on its way, and in r²SCAN has a barrier back of at least 0.15 eV. Its barrier is r²SCAN's highest saddle over the start, with no zero-point energy or correction for images. Where it has several, those within 0.1 eV of that one were tested too, and some lower ones, as where its prefactor is large. Its rate adds the waiting time over any of them that lengthens the wait by a quarter or more in some method. An untested one may still be the slowest. A rate is along that one way, and counts no time in any minimum but the start. A hop's end may fall further. A single hop may be undone, so these aren't the activation energies of diffusion. Climbing-image nudged elastic bands (NEBs) ran towards the likeliest neighbouring minima. A saddle was sought at each hump, and any that converged was relaxed down both sides, until saddles, or NEBs with no hump, joined the two ends, or a few rounds had run. The lowest hops found are given, with each sort of end in turn. Rates are from harmonic transition-state theory with quantum modes and no thermal expansion, times Skodje and Truhlar's tunnelling factor for a parabolic barrier. A prefactor is one saddle's rate divided by exp(−barrier/kT), so it includes the zero-point energy, which the barrier leaves out. Every method's rate has r²SCAN's prefactor, in which any other mode within 15 cm⁻¹ of zero counts as 15. The modes are the whole cell's, at the lower cutoff. Structures and charges are r²SCAN's. In, Ga and Zn count as bonded to O within 2.65, 2.35 and 2.5 Å, and to H within 2.45, 2.2 and 2.25. A bond to O is broken or made if it passes that by 0.15 Å on both sides. Coordinates are in Å from the O, the vacant site, the H or the middle of two H.", "film's_making": "The film is modelled by 7 cubic, periodic and stoichiometric cells of 150 atoms, with no surface and no hydrogen of their own. A learned potential cooled each from a melt, at 30 K/ps from 1,900 to 700 K, at no pressure. Most compositions were cooled more slowly, but those like this one then tend to crystallise. 1 more of this film's cells was dropped for beginning to crystallise. r²SCAN relaxed the cells to zero pressure, though a cube keeps a shear stress of about 1 GPa, and aged them: it put a vacancy (neutral, and +2) or a proton at each O, or a hydride beside each metal atom, relaxed, undid that and relaxed again, and kept any form that was over 0.04 eV lower with no O–O or metal–metal bond. A wider search can still find lower ones. A sputtered or ALD film isn't made so, and its structure may differ.", "known_errors": "At 34 sites r²SCAN's search was repeated with twice the effort and another seed. Of their 50 lowest barriers, 37 stayed within 0.05 eV. The rest moved by a median of 24%, and three several-fold, mostly as the defect began in another form. At the full cutoff and with opposite finite differences, 12 hops' r²SCAN prefactors moved by 0.08 of a decade (root mean square; 20%), but the harmonic approximation itself wasn't tested. Converged again in cells eight times as large, in r²SCAN at the lower cutoff, 61 barriers moved by 0.10 eV (root mean square; 12% of their mean), and most where the defect rearranges the film widely. Nine more had saddles whose filled level lay over r²SCAN's conduction edge or within 0.3 eV of it, and at least four of those ionised. Even with their electrons kept at the defect, the nine fell by 25% on average (17% in HSE06 at those structures), and two by over 75%. At the same structures, 31 r²SCAN barriers differed in VASP by 0.05 eV (root mean square; 6%). Against the RPA at the same structures, 36 barriers of defects with H were on average 12% lower in r²SCAN, and 7 to 8% in HSE06 and DD-PBE0, while HISS's scattered by 12%. For 24 of bare vacancies, the root mean square difference was 5% in HSE06 and DD-PBE0, 10% in r²SCAN and 14% in HISS.", "lab_check": "We found no measured barrier or rate that is known to be this defect's, so these values are unchecked. Models of films' anneals and transistors' drift that were built on like calculations have missed their tests against measurements.", "cell": {"atoms": "Ga12 Zn60 O78", "side_Å": 12.34, "film's_density_g/cm³": 5.27}, "site": "cell 5, site 117 (Zn4), an O that was chosen at random, apart from its cell's others", "charges": [{"charge": "0", "start": {"vacant_O_site_in_the_perfect_film": {"its_metals_(and_how_many_O_each_has)": "Zn at 1.90 Å (4 O), Zn at 1.95 Å (4 O), Zn at 1.99 Å (4 O), Zn at 2.06 Å (4 O)", "Bader_charge_e": -1.29, "electron's_potential_energy_over_the_mean_at_O_eV": -0.23}, "hydrogen_is": "two H on metals", "hydrogen": [{"nearest_O_Å": 2.572, "its_metals": "Zn at 1.63 Å (3 O), Zn at 1.77 Å (4 O)", "other_H_Å": 2.455, "Bader_charge_e": -0.43}, {"nearest_O_Å": 2.578, "its_metals": "Zn at 1.68 Å (3 O), Zn at 1.71 Å (3 O), Zn at 2.19 Å (3 O)", "other_H_Å": 2.455, "Bader_charge_e": -0.46}]}, "search": "91 relaxations at neighbouring places, 34 NEBs and 37 saddles", "hops": [{"hop": "H moves among the metals", "saddles_on_the_way": 1, "H_moves_Å": [1.44, 2.08], "film's_change": {"furthest_move": "Zn by 1.01 Å", "move_over_0.5_Å": "2 Zn", "bonds_broken": "1 Zn–O"}, "saddle": {"its_unstable_mode_moves_most": "H", "hydrogen": [{"nearest_O_Å": 2.668, "its_metals": "Zn at 1.61 Å (2 O)", "other_H_Å": 2.748, "Bader_charge_e": -0.45}, {"nearest_O_Å": 2.621, "its_metals": "Zn at 1.71 Å (3 O), Zn at 1.80 Å (2 O)", "other_H_Å": 2.748, "Bader_charge_e": -0.46}], "atoms_within_3.5_Å_of_the_moving_H_xyz": "H 0.00 0.00 0.00; Zn 0.53 0.08 1.52; Zn -2.32 0.30 0.15; O -1.81 0.01 -1.96; Zn -0.27 1.01 -2.49; H 2.24 -0.46 1.52; Zn 0.71 -2.57 -0.79; Zn 2.52 -0.17 -1.25; O -1.85 1.03 1.95; O 1.74 1.21 -2.28; O 0.91 1.98 2.24; O 0.18 -1.07 3.06; Zn 2.02 2.64 0.86; O 2.22 -1.91 -1.83; O -0.57 2.88 -1.90", "imaginary_wavenumber_cm⁻¹": 108}, "end": {"hydrogen_is": "two H on metals", "hydrogen": [{"nearest_O_Å": 2.739, "its_metals": "Zn at 1.67 Å (2 O), Zn at 1.78 Å (3 O)", "other_H_Å": 2.666, "Bader_charge_e": -0.45}, {"nearest_O_Å": 2.649, "its_metals": "Zn at 1.72 Å (3 O), Zn at 1.73 Å (2 O)", "other_H_Å": 2.666, "Bader_charge_e": -0.45}]}, "end_over_the_start_eV": {"r²SCAN": 0.49, "HSE06": 0.52, "DD-PBE0": 0.53, "HISS": 0.54, "HSE06, relaxed": 0.53}, "barrier_eV": {"r²SCAN": 0.66, "HSE06": 0.68, "DD-PBE0": 0.68, "HISS": 0.69, "HSE06, relaxed": 0.68}, "barrier's_range_across_methods": {"eV": 0.02, "percent_of_their_mean": 4}, "zero-point_change_eV": -0.05, "rates": {"100 °C": {"prefactor_THz": 180.0, "log10_of_the_rate_per_second": {"r²SCAN": 5.3, "HSE06": 5.1, "DD-PBE0": 5.1, "HISS": 5.0, "HSE06, relaxed": 5.1}, "range_in_decades": 0.3, "H's_rate_over_D's": 1.5}, "250 °C": {"prefactor_THz": 140.0, "log10_of_the_rate_per_second": {"r²SCAN": 7.8, "HSE06": 7.6, "DD-PBE0": 7.6, "HISS": 7.6, "HSE06, relaxed": 7.6}, "range_in_decades": 0.2, "H's_rate_over_D's": 1.3}, "400 °C": {"prefactor_THz": 130.0, "log10_of_the_rate_per_second": {"r²SCAN": 9.2, "HSE06": 9.0, "DD-PBE0": 9.0, "HISS": 9.0, "HSE06, relaxed": 9.0}, "range_in_decades": 0.2, "H's_rate_over_D's": 1.2}}}, {"hop": "H moves among the metals", "saddles_on_the_way": 1, "at_the_highest": "a rearrangement on the way", "H_moves_Å": [0.68, 2.27], "film's_change": {"furthest_move": "O by 1.57 Å", "move_over_0.5_Å": "3 O and 1 Zn", "bonds_broken": "1 Ga–O and 3 Zn–O", "bonds_made": "3 Zn–O"}, "saddle": {"its_unstable_mode_moves_most": "O", "hydrogen": [{"nearest_O_Å": 2.506, "its_metals": "Zn at 1.62 Å (3 O), Zn at 1.71 Å (4 O)", "other_H_Å": 2.21, "Bader_charge_e": -0.42}, {"nearest_O_Å": 2.634, "its_metals": "Zn at 1.67 Å (3 O), Zn at 1.79 Å (4 O), Zn at 2.17 Å (3 O)", "other_H_Å": 2.21, "Bader_charge_e": -0.46}], "moving_O's_metals": "Ga at 1.86 Å (4 O), Zn at 1.91 Å (3 O), Ga at 2.11 Å (5 O)", "atoms_within_3.5_Å_of_the_moving_O_xyz": "O 0.00 0.00 0.00; Ga 1.02 0.50 1.48; Zn -1.54 -0.91 -0.68; Ga 1.72 -0.25 -1.20; Zn -1.69 1.64 1.05; O 2.51 0.54 0.33; O 0.15 2.16 1.72; O 0.95 0.18 -2.80; O -2.20 0.40 -1.98; O -0.87 -2.70 -1.05; H -2.69 -1.46 0.41; O 2.00 -2.09 -1.11; O 1.62 -0.78 2.60; Zn 0.84 -3.11 0.05; Ga -0.70 0.89 -3.04", "imaginary_wavenumber_cm⁻¹": 72}, "end": {"hydrogen_is": "two H on metals", "hydrogen": [{"nearest_O_Å": 2.53, "its_metals": "Zn at 1.60 Å (3 O), Zn at 1.80 Å (4 O)", "other_H_Å": 2.161, "Bader_charge_e": -0.41}, {"nearest_O_Å": 2.688, "its_metals": "Zn at 1.62 Å (3 O), Zn at 1.65 Å (3 O)", "other_H_Å": 2.161, "Bader_charge_e": -0.43}]}, "end_over_the_start_eV": {"r²SCAN": 0.05, "HSE06": 0.02, "DD-PBE0": 0.01, "HISS": -0.06, "HSE06, relaxed": 0.03}, "barrier_eV": {"r²SCAN": 0.69, "HSE06": 0.73, "DD-PBE0": 0.74, "HISS": 0.78, "HSE06, relaxed": 0.73}, "barrier's_range_across_methods": {"eV": 0.09, "percent_of_their_mean": 12}, "zero-point_change_eV": -0.02, "rates": {"100 °C": {"prefactor_THz": 85.0, "log10_of_the_rate_per_second": {"r²SCAN": 4.6, "HSE06": 4.1, "DD-PBE0": 3.9, "HISS": 3.4, "HSE06, relaxed": 4.1}, "range_in_decades": 1.2, "H's_rate_over_D's": 1.0}, "250 °C": {"prefactor_THz": 91.0, "log10_of_the_rate_per_second": {"r²SCAN": 7.3, "HSE06": 6.9, "DD-PBE0": 6.8, "HISS": 6.5, "HSE06, relaxed": 6.9}, "range_in_decades": 0.8, "H's_rate_over_D's": 1.0}, "400 °C": {"prefactor_THz": 95.0, "log10_of_the_rate_per_second": {"r²SCAN": 8.8, "HSE06": 8.5, "DD-PBE0": 8.4, "HISS": 8.2, "HSE06, relaxed": 8.5}, "range_in_decades": 0.7, "H's_rate_over_D's": 1.0}}}, {"hop": "from two H on metals to H₂", "saddles_on_the_way": 3, "H_moves_Å": [2.44, 1.06], "film's_change": {"furthest_move": "Zn by 0.77 Å", "move_over_0.5_Å": "5 Zn and 2 O", "bonds_broken": "1 Ga–O and 4 Zn–O", "bonds_made": "2 Zn–O"}, "saddle": {"its_unstable_mode_moves_most": "H", "hydrogen": [{"nearest_O_Å": 2.889, "its_metals": "Zn at 1.81 Å (3 O)", "other_H_Å": 0.978, "Bader_charge_e": -0.05}, {"nearest_O_Å": 2.485, "its_metals": "Zn at 1.70 Å (3 O), Zn at 2.19 Å (4 O)", "other_H_Å": 0.978, "Bader_charge_e": -0.27}], "atoms_within_3.5_Å_of_the_moving_H_xyz": "H 0.00 0.00 0.00; H 0.67 0.71 -0.10; Zn -1.09 -0.92 1.12; Zn -0.11 -2.28 -0.80; Zn 1.19 2.15 0.62; Zn 1.99 -0.25 -1.56; O 0.82 1.08 -2.55; Zn -1.11 0.83 -2.64; O 0.14 2.03 2.20; O 2.99 -0.59 0.08; O -0.30 -1.24 2.84; O 1.40 -2.01 -1.98; O -2.56 0.74 1.74; Zn -3.21 0.16 -0.09; O -2.70 -0.12 -2.13; O 0.58 -3.36 0.77", "imaginary_wavenumber_cm⁻¹": 317}, "end": {"hydrogen_is": "H₂", "hydrogen": [{"nearest_O_Å": 2.444, "its_metals": "Zn at 1.91 Å (3 O)", "other_H_Å": 0.768, "Bader_charge_e": -0.06}, {"nearest_O_Å": 1.941, "its_metals": "Zn at 1.95 Å (3 O)", "other_H_Å": 0.768, "Bader_charge_e": 0.04}], "trapped_electrons": {"of_the_highest_filled_level": "Zn with 2 O has 23% (and gains 0.76 e), Zn with 3 O has 14% (and gains 0.30 e), Zn with 4 O has 5% (and gains 0.09 e)", "closest_of_those_metals": "Zn–Zn at 2.50 Å, against 3.08 in the perfect film"}}, "end_over_the_start_eV": {"r²SCAN": 1.3, "HSE06": 1.37, "DD-PBE0": 1.42, "HISS": 1.5, "HSE06, relaxed": 1.36}, "barrier_eV": {"r²SCAN": 1.55, "HSE06": 1.72, "DD-PBE0": 1.8, "HISS": 1.94, "HSE06, relaxed": 1.72}, "barrier's_range_across_methods": {"eV": 0.39, "percent_of_their_mean": 22}, "zero-point_change_eV": -0.08, "rates": {"100 °C": {"prefactor_THz": 1700.0, "log10_of_the_rate_per_second": {"r²SCAN": -5.7, "HSE06": -8.0, "DD-PBE0": -9.1, "HISS": -10.9, "HSE06, relaxed": -8.0}, "range_in_decades": 5.2, "H's_rate_over_D's": 1.9}, "250 °C": {"prefactor_THz": 1100.0, "log10_of_the_rate_per_second": {"r²SCAN": 0.1, "HSE06": -1.5, "DD-PBE0": -2.3, "HISS": -3.6, "HSE06, relaxed": -1.5}, "range_in_decades": 3.7, "H's_rate_over_D's": 1.5}, "400 °C": {"prefactor_THz": 900.0, "log10_of_the_rate_per_second": {"r²SCAN": 3.4, "HSE06": 2.1, "DD-PBE0": 1.5, "HISS": 0.5, "HSE06, relaxed": 2.1}, "range_in_decades": 2.9, "H's_rate_over_D's": 1.4}}}]}], "note_on_the_runs": "A run of rough relaxations has up to four, with the time of all and the steps of the longest.", "run_times": ["rough r²SCAN relaxations of a search, in our DFT code, 24 runs (151 atoms): 360 to 4,660 s each on 4 vCPUs (AMD EPYC, Intel Xeon).", "rough r²SCAN bands, with their saddles and descents, in our DFT code, 34 runs (151 atoms): 156 to 3,791 s each on 4 vCPUs (AMD EPYC, Intel Xeon).", "r²SCAN saddle search and single point, in our DFT code, 3 runs (151 atoms): 157 to 507 s each on 8 vCPUs (AMD EPYC, Intel Xeon).", "single points in HSE06, DD-PBE0, HISS, with the search for lower states, in our DFT code, 6 runs (151 atoms): 46 to 116 s each on one H100.", "HSE06 saddle search and single point, in our DFT code, 3 runs (151 atoms): 26 to 37 s each on one H100.", "r²SCAN relaxation and single point, in our DFT code, 3 runs (151 atoms): 178 to 253 s each on 8 vCPUs (AMD EPYC, Intel Xeon).", "HSE06 relaxation and single point, in our DFT code, 3 runs (151 atoms): 19 to 26 s each on one H100.", "the whole cell's rough r²SCAN force constants, by finite differences, in our DFT code, 4 runs (151 atoms): 144 to 161 s each on one H100."]}